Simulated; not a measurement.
{"material": "P6₃mc MoN(10-10) on F-43m NbFeSb(100)", "family": "metals on semiconductors and insulators", "design": {"substrate": "NbFeSb", "film": "MoN", "fit": 1}, "method": "One abrupt interface between two stoichiometric slabs in vacuum, at 0 K, with the film strained to the substrate. Indices are on the axes of each space group's standard setting. Each crystal was relaxed beforehand in r²SCAN+rVV10 in VASP. The learned potential PET-MAD ranked its faces and endings, and with D3 chose the arrangement, and but for magnetic metals and some other magnets set the film's thinning and inner displacements and each slab's far face, which DFT holds as they are. r²SCAN+rVV10 in our DFT code (PAW, 480 eV, dipole correction) relaxed up to 6 Å on each side of the interface, and the same atoms of each slab alone, for up to three pairs of endings. The values are those of the pair with the highest work of separation less the cost of its two cuts, which is the potential's less what the bare slabs gain in DFT. Band edges are those of the unstrained bulk crystals in HSE06, plus any spin–orbit shift from r²SCAN in VASP, lined up by the atoms' potentials in each slab's middle, and followed to the interface along any field there.", "check_against_measurements": {"summary": "The barriers were compared with published measurements on 249 pairs, whatever face was measured and with a pair's two barriers related by its measured gap, and were 0.45 eV off for electrons and 0.53 for holes (root mean square), with the largest misses on wide gaps. Their differences between two substrates under one metal beat predicting none, though for electrons only narrowly without the gaps of over 5 eV, but those between two metals on one substrate didn't: they were 0.44 eV off against 0.38, though 70% of those measured at 0.2 eV or more had the right sign. The works were compared with those of 62 pairs, mostly from liquid drops on ceramics or glass and then raised by 28% (the median by which the solid metals' calculated surface energies exceed their liquids' measured surface tensions), and were 0.76 J/m² too high on average, most of all on nitrides, SiC and diamond, and their differences were worse than predicting none (1.04 against 0.54 J/m²). The dipole is unchecked. Where two metals' barriers were calculated to differ by 0.65 eV or more, the measured difference was typically a third of that, so a ranking of metals is the calculation's, and may not hold in real contacts. The 25 electron barriers that were calculated at 0.6 eV or less, with 1.5 eV or more for holes, were 0.5 eV too low on average. About a fifth of the library was added after this comparison: most of its magnets, ordered alloys and semimetals, every crystal of over 24 atoms, and those with Pr, Nd or a noble gas. Eleven electron barriers with those metals, seven of them Cr's, were then 0.77 eV off, or 0.43 without Cr on BN, which was 2.2 eV too low. Three more were stopped unfinished.", "properties": {"electron barrier": {"bar": "missed, with an error in a change of substrate of 0.63 eV, against a bar of 0.40 and 1.31 for predicting no change", "least_change_taken_as_resolved": "0.65 eV"}, "hole barrier": {"bar": "missed, with an error in a change of substrate of 0.80 eV, against a bar of 0.40 and 1.71 for predicting no change", "least_change_taken_as_resolved": "0.8 eV"}}, "failed": {"a barrier's change between two metals on one substrate": "an error of 0.44 eV, against a bar of 0.40 and 0.38 for predicting no change", "work of separation": "an error in a change of 1.04 J/m², against a bar of 0.45 and 0.54 for predicting no change"}}, "known_limit": "Against measurements of liquid metals on crystals with a gap, this method's works of separation did worse than predicting no change. They are those of ideal, clean faces, and can be many times the measured ones, above all on diamond, SiC and nitrides. Our DFT code often warns that a k-mesh, which is shifted off Γ, lacks the crystal's symmetry. For 107 bulk crystals with that warning, the HSE06 gaps were within 0.1 eV of VASP's. Its effect on the slabs is untested.", "warnings": ["Nothing tests how far the two crystals would react in time, or whether this interface could be grown. Other faces, endings or oxygen contents can give very different values."], "caution": "Some of these results are doubtful; see the notes after them.", "substrate": {"formula": "NbFeSb", "space_group": "F-43m", "lattice_lengths_A": [5.91, 5.91, 5.91], "face": "(100)", "cells_in_the_ending": 2, "outer_planes_before_relaxing": "Fe, Nb₂Sb₂ at 1.5 Å, Fe₂ at 3.0 Å", "on_the_relaxed_bare_face": "each element's outermost atom lies at a depth of 0.0 Å for Fe, 1.0 Å for Sb and 1.2 Å for Nb", "hse06_gap_eV": 1.26, "r2scan_rvv10_gap_without_spin_orbit_coupling_eV": 0.75, "spin_orbit_coupling_included": true, "bare_ionisation_energy_eV": 4.52, "bare_electron_affinity_eV": 3.26}, "film": {"formula": "MoN", "space_group": "P6_3mc", "lattice_lengths_A": [5.733, 5.733, 5.637], "face": "(10-10)", "cells_in_the_ending": 1, "outer_planes_before_relaxing": "N₂, Mo₄ at 0.8 Å, N₂ at 1.7 Å, N₂ at 2.5 Å", "on_the_relaxed_bare_face": "each element's outermost atom lies at a depth of 0.0 Å for N and 0.7 Å for Mo", "note": "The lattice lengths are the unstrained crystal's, and the bare levels the strained film's.", "bare_work_function_eV": 4.2}, "fit": "1 cell of MoN(10-10) on 2 of NbFeSb(100), with [1-210] along [001], in 34.9 Å² and 96 atoms; the film is strained by +4.9% and +3.1% in the plane and −2.7% along its normal", "values": {"electron_barrier_eV": 0.72, "hole_barrier_eV": 0.53, "work_of_separation_J_per_m2": 3.0, "shortest_distance_across_A": 1.95, "interface_dipole_eV": 0.21}, "standard_errors": {"work_of_separation_J_per_m2": 0.02, "electron_barrier_eV": 0.07, "hole_barrier_eV": 0.07, "interface_dipole_eV": 0.06, "shortest_distance_across_A": 0.02}, "definitions": {"electron_barrier_eV": "The substrate's conduction edge less the Fermi level.", "hole_barrier_eV": "The Fermi level less the substrate's valence edge.", "work_of_separation_J_per_m2": "The energy to part the interface into two relaxed slabs, with the film still strained.", "shortest_distance_across_A": "The shortest distance between an atom of the substrate and one of the film.", "interface_dipole_eV": "How far joining raises the film's levels against the substrate's, from where a common vacuum level puts them.", "standard_errors": "Rough allowances for tied endings, a field in a slab, charge in r²SCAN's bands or a semimetal's gap on the k-mesh. They aren't statistical, and leave out the method's own error."}, "search": ["the learned potential PET-MAD, with D3's dispersion, relaxed 32 placings of 2 pairs of endings, and has a work of separation of 2.95 J/m² for this one", "NbFeSb(100) is made neutral by a partly filled outer plane, and ends, before relaxing and in 2 cells of its face, in Fe, Nb₂Sb₂ at 1.5 Å, Fe₂ at 3.0 Å", "MoN ends, before relaxing and in one cell of its face, in N₂, Mo₄ at 0.8 Å, N₂ at 1.7 Å, N₂ at 2.5 Å"], "other_endings": ["in the same DFT with MoN ending in another arrangement of the same planes, which ranks 0.07 J/m² behind: electron barrier 0.58 eV, hole barrier 0.67 eV, dipole +0.34 eV and work of separation 2.95 J/m², with a bare work function of 4.19 eV for MoN and N–Fe nearest across (its joined cell's furthest atom, of Nb, moved 0.44 Å; less sure, for states deep in a bare slab's gap)", "another pair of endings ties with the first, in this ranking or in the potential's alone, so its values could have come first"], "bonding": "shortest distance across 1.95 Å (N–Fe, the film's atom first); contacts within 1.17 times their covalent radii and 0.7 Å of both atoms' shortest: N–Fe 2.9 per nm² at 1.95 Å, N–Nb 5.7 per nm² at 2.15–2.28 Å, Mo–Fe 8.6 per nm² at 2.45–2.57 Å, Mo–Nb 5.7 per nm² at 2.66–2.82 Å, Mo–Sb 5.7 per nm² at 2.95–3.06 Å", "structure": {"cell_A": [[4.179, 4.179, 0.0], [-4.179, 4.179, 0.0], [0.0, 0.0, 50.4]], "symbols": "Fe Nb Sb Nb Sb Fe Fe Nb Sb Nb Sb Fe Fe Nb Sb Nb Sb Fe Fe Nb Sb Nb Sb Fe Fe Nb Sb Nb Sb Fe Fe Nb Sb Nb Sb Fe Fe Nb Sb Nb Sb Fe Fe Nb Sb Nb Sb Fe N N Mo Mo Mo Mo N N N N Mo Mo Mo Mo N N N N Mo Mo Mo Mo N N N N Mo Mo Mo Mo N N N N Mo Mo Mo Mo N N N N Mo Mo Mo Mo N N", "substrate_atoms": 48, "positions_from_the_learned_potential_A": [[2.09, 4.18, 6.56], [2.09, 2.29, 7.88], [-0.23, 4.18, 7.56], [2.09, 6.07, 7.88], [-3.96, 4.18, 7.56], [-0.0, 2.09, 9.24], [0.0, 6.27, 9.24], [-4.17, 4.18, 10.65], [2.09, 6.27, 10.74], [-0.01, 4.18, 10.65], [2.09, 2.09, 10.74], [2.09, 4.18, 12.18], [-2.09, 4.18, 12.18], [-2.09, 6.27, 13.66], [-0.0, 4.18, 13.66], [2.09, 6.27, 13.66], [0.0, 0.0, 13.66], [0.0, 2.09, 15.13], [-0.0, 6.27, 15.13], [-0.0, 0.0, 16.61], [2.09, 6.27, 16.61], [0.0, 4.18, 16.61], [-2.09, 6.27, 16.61], [2.09, 4.18, 18.09], [-2.09, 4.18, 18.09], [-2.09, 6.27, 19.57], [0.0, 4.18, 19.57], [-2.09, 2.09, 19.57], [-4.18, 4.18, 19.57], [-0.0, 2.09, 21.04], [-0.0, 6.27, 21.04], [-0.0, 0.0, 22.52], [-2.09, 2.09, 22.52], [0.0, 4.18, 22.52], [-2.09, 6.27, 22.52], [2.09, 4.18, 24.0], [-2.09, 4.18, 24.0], [2.09, 2.09, 25.47], [0.01, 4.18, 25.53], [-2.09, 2.1, 25.45], [-0.0, 0.01, 25.47], [0.03, 2.08, 26.95], [0.0, 6.28, 26.92], [3.98, 4.21, 28.42], [-2.12, 2.25, 28.33], [0.37, 4.11, 28.7], [-2.01, 6.04, 28.39], [-2.46, 4.12, 29.93], [-1.5, 5.09, 43.84], [0.49, 7.29, 43.84], [0.51, 5.3, 43.12], [-1.71, 3.08, 43.13], [0.69, 0.94, 43.12], [2.66, 2.89, 43.13], [0.51, 3.08, 42.71], [2.66, 5.12, 42.7], [-0.52, 6.22, 41.59], [-2.56, 4.08, 41.59], [1.52, 2.02, 40.91], [3.72, 4.15, 40.82], [1.59, 6.11, 40.91], [-0.45, 4.14, 40.82], [1.62, 4.08, 40.08], [-0.53, 2.04, 40.09], [0.62, 7.17, 39.22], [-1.61, 5.23, 39.22], [-1.43, 3.17, 38.44], [0.45, 5.05, 38.43], [2.75, 3.16, 38.42], [0.45, 0.87, 38.44], [2.56, 5.24, 37.65], [0.61, 2.99, 37.65], [-2.59, 4.12, 36.81], [-0.5, 6.19, 36.79], [3.7, 4.11, 36.13], [1.56, 2.02, 35.91], [-0.54, 4.1, 36.13], [1.61, 6.21, 35.91], [-0.5, 2.02, 35.23], [1.59, 4.11, 35.25], [-1.49, 5.09, 34.37], [0.47, 7.32, 34.37], [0.62, 5.26, 33.62], [-1.65, 2.98, 33.61], [0.64, 1.07, 33.6], [2.55, 2.97, 33.61], [0.48, 3.12, 32.91], [2.68, 5.09, 32.88], [-0.5, 6.19, 31.89], [-2.63, 4.11, 31.87], [1.54, 2.17, 31.26], [3.6, 4.1, 31.19], [1.65, 6.09, 31.27], [-0.42, 4.14, 31.31], [1.51, 4.14, 30.51], [-0.46, 1.95, 30.64]], "relaxed_positions_A": [[2.09, 4.18, 6.56], [2.09, 2.29, 7.88], [-0.23, 4.18, 7.56], [2.09, 6.07, 7.88], [-3.96, 4.18, 7.56], [-0.0, 2.09, 9.24], [0.0, 6.27, 9.24], [-4.17, 4.18, 10.65], [2.09, 6.27, 10.74], [-0.01, 4.18, 10.65], [2.09, 2.09, 10.74], [2.09, 4.18, 12.18], [-2.09, 4.18, 12.18], [-2.09, 6.27, 13.66], [0.0, 4.18, 13.66], [2.09, 6.27, 13.66], [0.0, 0.0, 13.66], [0.0, 2.09, 15.13], [0.0, 6.27, 15.13], [0.0, 0.0, 16.61], [2.09, 6.27, 16.61], [0.0, 4.18, 16.61], [-2.09, 6.27, 16.61], [2.09, 4.18, 18.09], [-2.09, 4.18, 18.09], [-2.09, 6.27, 19.57], [0.0, 4.18, 19.57], [-2.09, 2.09, 19.57], [-4.18, 4.18, 19.57], [0.0, 2.09, 21.04], [0.0, 6.27, 21.04], [0.0, 0.0, 22.52], [-2.09, 2.09, 22.52], [0.0, 4.18, 22.52], [-2.09, 6.27, 22.52], [2.09, 4.18, 24.0], [-2.09, 4.18, 24.0], [2.09, 2.09, 25.46], [0.01, 4.18, 25.57], [-2.09, 2.1, 25.44], [-0.01, 0.01, 25.46], [0.02, 2.04, 26.99], [-0.01, 6.33, 26.92], [3.99, 4.22, 28.42], [-2.14, 2.26, 28.31], [0.36, 3.96, 28.95], [-1.98, 6.02, 28.37], [-2.38, 4.22, 30.0], [-1.25, 5.36, 43.92], [0.74, 7.56, 43.92], [0.76, 5.57, 43.2], [-1.46, 3.36, 43.2], [0.94, 1.21, 43.19], [2.91, 3.16, 43.2], [0.76, 3.36, 42.78], [2.91, 5.39, 42.78], [-0.27, 6.49, 41.66], [-2.31, 4.35, 41.66], [1.77, 2.29, 40.99], [3.97, 4.42, 40.9], [1.84, 6.39, 40.99], [-0.2, 4.42, 40.9], [1.87, 4.35, 40.16], [-0.28, 2.31, 40.17], [0.87, 7.45, 39.3], [-1.36, 5.5, 39.3], [-1.18, 3.44, 38.52], [0.7, 5.33, 38.51], [3.0, 3.44, 38.5], [0.7, 1.15, 38.51], [2.81, 5.51, 37.73], [0.86, 3.26, 37.73], [-2.34, 4.39, 36.88], [-0.25, 6.46, 36.87], [3.95, 4.39, 36.2], [1.81, 2.29, 35.99], [-0.29, 4.38, 36.2], [1.87, 6.48, 35.99], [-0.26, 2.29, 35.27], [1.86, 4.38, 35.3], [-1.22, 5.35, 34.45], [0.72, 7.59, 34.44], [0.85, 5.54, 33.69], [-1.4, 3.26, 33.63], [0.9, 1.37, 33.67], [2.79, 3.25, 33.68], [0.74, 3.39, 32.98], [3.01, 5.37, 32.9], [-0.24, 6.49, 31.94], [-2.43, 4.42, 31.94], [1.75, 2.44, 31.22], [3.78, 4.29, 31.23], [1.89, 6.37, 31.37], [-0.29, 4.4, 31.49], [1.65, 4.42, 30.61], [-0.2, 2.46, 30.57]], "largest_force_eV_per_A": 0.057}, "notes_on_the_results": {"warnings": ["The slab of NbFeSb carries a field, by which its levels are put 0.17 eV higher at the interface than in its middle. The values are less sure for that.", "Alone, the slab of NbFeSb has states deep in its gap, as a face that isn't fully reconstructed does. Its bare levels, the dipole and the work may therefore be far from a real surface's, and so may the line-up where the crystals hardly bond."]}, "run_times": ["structure search with the learned potential PET-MAD and D3 (96 atoms): 360 s on 16 vCPUs (AMD EPYC).", "r²SCAN+rVV10 potentials and edges of a bulk crystal in our DFT code (3 atoms): 3 s on 16 vCPUs (AMD EPYC).", "HSE06 band edges of a bulk crystal in our DFT code (3 atoms): 11 s on 16 vCPUs (AMD EPYC).", "r²SCAN+rVV10 relaxation of a slab in our DFT code, 6 runs (48 to 96 atoms): 93 to 1,123 s each on 16 vCPUs (AMD EPYC, Intel Xeon).", "r²SCAN+rVV10 single point of a slab in our DFT code, 5 runs (48 to 96 atoms): 27 to 334 s each on 16 vCPUs (AMD EPYC)."]}